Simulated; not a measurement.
{"material": "P-62m Pd₂Si(10-10) on P4₃2₁2 Y₂Ge₂O₇(100)", "family": "metals on semiconductors and insulators", "design": {"substrate": "Y2Ge2O7", "film": "Pd2Si", "fit": 1}, "method": "One abrupt interface between two stoichiometric slabs in vacuum, at 0 K, with the film strained to the substrate. Indices are on the axes of each space group's standard setting. Each crystal was relaxed beforehand in r²SCAN+rVV10 in VASP. The learned potential PET-MAD ranked its faces and endings, and with D3 chose the arrangement, and but for magnetic metals and some other magnets set the film's thinning and inner displacements and each slab's far face, which DFT holds as they are. r²SCAN+rVV10 in our DFT code (PAW, 480 eV, dipole correction) relaxed up to 6 Å on each side of the interface, and the same atoms of each slab alone, for up to three pairs of endings. The values are those of the pair with the highest work of separation less the cost of its two cuts, which is the potential's less what the bare slabs gain in DFT. Band edges are those of the unstrained bulk crystals in HSE06, plus any spin–orbit shift from r²SCAN in VASP, lined up by the atoms' potentials in each slab's middle, and followed to the interface along any field there.", "check_against_measurements": {"summary": "The barriers were compared with published measurements on 249 pairs, whatever face was measured and with a pair's two barriers related by its measured gap, and were 0.45 eV off for electrons and 0.53 for holes (root mean square), with the largest misses on wide gaps. Their differences between two substrates under one metal beat predicting none, though for electrons only narrowly without the gaps of over 5 eV, but those between two metals on one substrate didn't: they were 0.44 eV off against 0.38, though 70% of those measured at 0.2 eV or more had the right sign. The works were compared with those of 62 pairs, mostly from liquid drops on ceramics or glass and then raised by 28% (the median by which the solid metals' calculated surface energies exceed their liquids' measured surface tensions), and were 0.76 J/m² too high on average, most of all on nitrides, SiC and diamond, and their differences were worse than predicting none (1.04 against 0.54 J/m²). The dipole is unchecked. Where two metals' barriers were calculated to differ by 0.65 eV or more, the measured difference was typically a third of that, so a ranking of metals is the calculation's, and may not hold in real contacts. The 25 electron barriers that were calculated at 0.6 eV or less, with 1.5 eV or more for holes, were 0.5 eV too low on average. About a fifth of the library was added after this comparison: most of its magnets, ordered alloys and semimetals, every crystal of over 24 atoms, and those with Pr, Nd or a noble gas. Eleven electron barriers with those metals, seven of them Cr's, were then 0.77 eV off, or 0.43 without Cr on BN, which was 2.2 eV too low. Three more were stopped unfinished.", "properties": {"electron barrier": {"bar": "missed, with an error in a change of substrate of 0.63 eV, against a bar of 0.40 and 1.31 for predicting no change", "least_change_taken_as_resolved": "0.65 eV"}, "hole barrier": {"bar": "missed, with an error in a change of substrate of 0.80 eV, against a bar of 0.40 and 1.71 for predicting no change", "least_change_taken_as_resolved": "0.8 eV"}}, "failed": {"a barrier's change between two metals on one substrate": "an error of 0.44 eV, against a bar of 0.40 and 0.38 for predicting no change", "work of separation": "an error in a change of 1.04 J/m², against a bar of 0.45 and 0.54 for predicting no change"}}, "known_limit": "Against measurements of liquid metals on crystals with a gap, this method's works of separation did worse than predicting no change. They are those of ideal, clean faces, and can be many times the measured ones, above all on diamond, SiC and nitrides.", "warnings": ["Only those faces of Y₂Ge₂O₇ that have small cells were tried, so it may have one of lower energy.", "Nothing tests how far the two crystals would react in time, or whether this interface could be grown. Other faces, endings or oxygen contents can give very different values."], "caution": "Some of these results are doubtful; see the notes after them.", "substrate": {"formula": "Y2Ge2O7", "space_group": "P4_32_12", "lattice_lengths_A": [6.799, 6.799, 12.379], "face": "(100)", "cells_in_the_ending": 1, "outer_planes_before_relaxing": "O₂, O at 1.0 Å, Y₂GeO at 1.3 Å, GeO₂ at 1.8 Å (the cut goes through a plane of Y₂GeO₄, and leaves it partly filled, with O₂)", "on_the_relaxed_bare_face": "each element's outermost atom lies at a depth of 0.0 Å for O, 0.8 Å for Ge and 0.9 Å for Y", "hse06_gap_eV": 5.83, "r2scan_rvv10_gap_without_spin_orbit_coupling_eV": 4.65, "spin_orbit_coupling_included": true, "bare_ionisation_energy_eV": 9.44, "bare_electron_affinity_eV": 3.61}, "film": {"formula": "Pd2Si", "space_group": "P-62m", "lattice_lengths_A": [6.466, 6.466, 3.492], "face": "(10-10)", "cells_in_the_ending": 1, "outer_planes_before_relaxing": "Pd, Si at 0.4 Å, Pd at 0.7 Å, Pd at 1.9 Å", "on_the_relaxed_bare_face": "each element's outermost atom lies at a depth of 0.0 Å for Pd and 0.4 Å for Si", "note": "The lattice lengths are the unstrained crystal's, and the bare levels the strained film's.", "bare_work_function_eV": 4.73}, "fit": "4 cells of Pd₂Si(10-10) on 1 of Y₂Ge₂O₇(100), with [0001] along [010], in 84.2 Å² and 240 atoms; the film is strained by −2.6% and −4.3% in the plane and +4.7% along its normal", "values": {"electron_barrier_eV": 1.87, "hole_barrier_eV": 3.96, "work_of_separation_J_per_m2": 1.35, "shortest_distance_across_A": 1.61, "interface_dipole_eV": -0.75}, "standard_errors": {"work_of_separation_J_per_m2": 0.09, "electron_barrier_eV": 0.4, "hole_barrier_eV": 0.4, "interface_dipole_eV": 0.43, "shortest_distance_across_A": 0.04}, "definitions": {"electron_barrier_eV": "The substrate's conduction edge less the Fermi level.", "hole_barrier_eV": "The Fermi level less the substrate's valence edge.", "work_of_separation_J_per_m2": "The energy to part the interface into two relaxed slabs, with the film still strained.", "shortest_distance_across_A": "The shortest distance between an atom of the substrate and one of the film.", "interface_dipole_eV": "How far joining raises the film's levels against the substrate's, from where a common vacuum level puts them.", "standard_errors": "Rough allowances for tied endings, a field in a slab, charge in r²SCAN's bands or a semimetal's gap on the k-mesh. They aren't statistical, and leave out the method's own error."}, "search": ["the learned potential PET-MAD, with D3's dispersion, relaxed 48 placings of 3 pairs of endings, and has a work of separation of 1.25 J/m² for this one", "Y₂Ge₂O₇ ends, before relaxing and in one cell of its face, in O₂, O at 1.0 Å, Y₂GeO at 1.3 Å, GeO₂ at 1.8 Å (the cut goes through a plane of Y₂GeO₄, and leaves it partly filled, with O₂)", "Pd₂Si ends, before relaxing and in one cell of its face, in Pd, Si at 0.4 Å, Pd at 0.7 Å, Pd at 1.9 Å"], "other_endings": ["in the same DFT with Pd₂Si ending in Pd, Si at 0.3 Å, Pd at 0.7 Å, Pd₂Si at 2.2 Å, which ranks 0.12 J/m² behind: electron barrier 1.21 eV, hole barrier 4.62 eV, dipole +0.06 eV and work of separation 1.15 J/m², with a bare work function of 4.87 eV for Pd₂Si and Si–O nearest across (its joined cell's furthest atom, of O, moved 0.50 Å; less sure, for states deep in a bare slab's gap and a rearranged bare slab)", "in the same DFT with Pd₂Si ending in Pd₂Si, Pd at 1.5 Å, Si at 1.9 Å, Pd at 2.2 Å, which ranks 0.20 J/m² behind: electron barrier 1.07 eV, hole barrier 4.76 eV, dipole +0.12 eV and work of separation 1.17 J/m², with a bare work function of 4.79 eV for Pd₂Si and Si–O nearest across (its joined cell's furthest atom, of O, moved 0.77 Å; less sure, for states deep in a bare slab's gap and a rearranged bare slab)", "another pair of endings ties with the first, in this ranking or in the potential's alone, so its values could have come first"], "bonding": "shortest distance across 1.61 Å (Si–O, the film's atom first); contacts within 1.17 times their covalent radii and 0.7 Å of both atoms' shortest: Si–O 2.4 per nm² at 1.61–1.66 Å, Pd–O 2.4 per nm² at 2.36–2.39 Å, Pd–Ge 2.4 per nm² at 2.53–2.66 Å, Pd–Y 2.4 per nm² at 2.96–3.02 Å, Si–Y 2.4 per nm² at 3.29–3.38 Å", "structure": {"cell_A": [[6.799, 0.0, 0.0], [0.0, 12.379, 0.0], [0.0, 0.0, 51.84]], "symbols": "O O O Ge Y O Y Ge O O O O O O Ge Y O Y Ge O O O O O O Ge Y O Y Ge O O O O O O Ge Y O Y Ge O O O O O O Ge Y O Y Ge O O O O O O Ge Y O Y Ge O O O O O O Ge Y O Y Ge O O O O O O Ge Y O Y Ge O O O O O O Ge Y O Y Ge O O O O O O Ge Y O Y Ge O O O O O O Ge Y O Y Ge O O O O O O Ge Y O Y Ge O O O Pd Pd Si Pd Si Pd Pd Si Pd Pd Pd Si Pd Si Pd Pd Si Pd Pd Pd Si Pd Si Pd Pd Si Pd Pd Pd Si Pd Si Pd Pd Si Pd Pd Pd Si Pd Si Pd Pd Si Pd Pd Pd Si Pd Si Pd Pd Si Pd Pd Pd Si Pd Si Pd Pd Si Pd Pd Pd Si Pd Si Pd Pd Si Pd Pd Pd Si Pd Si Pd Pd Si Pd Pd Pd Si Pd Si Pd Pd Si Pd Pd Pd Si Pd Si Pd Pd Si Pd Pd Pd Si Pd Si Pd Pd Si Pd", "substrate_atoms": 132, "positions_from_the_learned_potential_A": [[4.09, 4.24, 6.77], [2.82, 0.35, 6.95], [1.65, 2.84, 8.01], [2.63, 4.26, 7.72], [5.72, 5.0, 7.99], [1.22, 5.36, 7.46], [1.79, 6.93, 8.92], [2.46, 1.24, 8.3], [3.62, 7.75, 8.41], [6.21, 6.94, 8.84], [2.72, 10.57, 8.92], [3.44, 5.03, 9.17], [1.2, 0.71, 9.56], [3.7, 1.74, 9.5], [4.83, 7.75, 9.62], [5.86, 1.57, 9.96], [5.51, 11.83, 9.71], [0.82, 10.84, 9.96], [4.06, 10.84, 9.94], [6.21, 4.0, 9.97], [1.14, 8.63, 10.26], [5.12, 9.38, 10.24], [1.32, 6.15, 11.08], [4.41, 6.82, 11.1], [3.15, 11.5, 11.36], [0.57, 4.5, 11.3], [4.11, 4.57, 11.31], [2.06, 3.62, 11.42], [2.44, 1.35, 11.5], [1.04, 7.81, 11.77], [0.23, 1.57, 11.89], [4.52, 2.22, 11.95], [0.52, 10.81, 12.16], [6.2, 4.62, 12.54], [2.3, 8.4, 12.83], [6.59, 7.75, 12.93], [5.76, 1.62, 13.08], [4.4, 7.61, 13.24], [4.65, 9.84, 13.37], [2.55, 10.7, 13.4], [6.12, 10.76, 13.44], [3.83, 5.31, 13.5], [2.43, 0.55, 13.65], [5.46, 0.0, 13.74], [2.06, 3.09, 14.46], [5.83, 2.54, 14.55], [0.43, 10.16, 14.7], [2.72, 4.71, 14.76], [5.95, 4.77, 14.8], [1.25, 5.64, 14.83], [1.0, 7.87, 14.95], [2.36, 1.48, 15.12], [3.19, 7.72, 15.27], [5.7, 7.07, 15.37], [2.87, 10.85, 15.58], [3.93, 4.66, 16.01], [1.1, 0.88, 16.23], [3.61, 1.53, 16.33], [4.44, 7.67, 16.48], [5.8, 1.68, 16.64], [5.55, 11.83, 16.77], [0.85, 10.96, 16.8], [4.08, 10.9, 16.84], [6.37, 3.98, 16.9], [0.97, 8.73, 17.05], [4.74, 9.28, 17.14], [1.34, 6.19, 17.85], [4.37, 6.74, 17.95], [2.97, 11.5, 18.1], [0.68, 4.57, 18.16], [4.24, 4.51, 18.2], [2.15, 3.65, 18.23], [2.4, 1.42, 18.35], [1.04, 7.81, 18.52], [0.21, 1.56, 18.67], [4.5, 2.21, 18.77], [0.53, 10.82, 18.98], [6.27, 4.63, 19.41], [2.3, 8.4, 19.63], [6.59, 7.75, 19.72], [5.76, 1.62, 19.88], [4.4, 7.61, 20.04], [4.65, 9.84, 20.17], [2.55, 10.7, 20.2], [6.12, 10.76, 20.24], [3.83, 5.31, 20.3], [2.43, 0.55, 20.45], [5.46, 0.0, 20.54], [2.06, 3.09, 21.25], [5.83, 2.54, 21.35], [0.43, 10.16, 21.5], [2.72, 4.71, 21.56], [5.95, 4.77, 21.6], [1.25, 5.64, 21.63], [1.0, 7.87, 21.75], [2.36, 1.48, 21.92], [3.18, 7.73, 22.1], [5.71, 7.05, 22.18], [2.86, 10.88, 22.46], [3.91, 4.62, 22.82], [1.12, 0.87, 23.04], [3.58, 1.6, 23.16], [4.46, 7.69, 23.26], [5.81, 1.68, 23.41], [5.54, 11.84, 23.6], [0.81, 10.91, 23.6], [4.08, 10.91, 23.7], [6.36, 3.96, 23.77], [1.0, 8.69, 23.9], [4.82, 9.3, 23.9], [1.5, 6.1, 24.78], [4.38, 6.73, 24.72], [3.03, 11.56, 25.02], [0.52, 4.63, 25.14], [4.13, 4.52, 24.95], [1.99, 3.64, 25.32], [2.36, 1.45, 25.07], [1.27, 7.75, 25.37], [0.18, 1.43, 25.39], [4.45, 2.29, 25.64], [0.62, 10.96, 25.86], [5.96, 4.97, 26.18], [2.66, 8.43, 26.19], [0.05, 7.82, 26.59], [5.78, 1.68, 26.62], [4.77, 7.61, 26.71], [4.77, 9.86, 26.76], [2.58, 10.46, 26.98], [6.12, 10.89, 27.0], [5.3, 0.09, 27.27], [6.57, 2.73, 27.77], [0.42, 10.16, 28.26], [5.24, 11.83, 44.72], [0.14, 7.82, 45.07], [5.24, 9.43, 44.99], [0.14, 10.11, 43.41], [0.14, 6.26, 43.09], [5.24, 8.02, 42.72], [5.24, 11.07, 41.42], [0.14, 9.29, 41.11], [0.14, 6.98, 40.75], [5.24, 8.6, 39.17], [0.14, 10.73, 39.17], [5.24, 6.19, 39.17], [0.14, 6.98, 37.59], [0.14, 9.29, 37.21], [5.24, 11.07, 36.88], [5.24, 7.98, 35.6], [0.14, 0.01, 35.26], [0.14, 10.07, 34.88], [5.26, 11.77, 33.5], [0.18, 7.63, 33.26], [5.25, 9.23, 33.41], [0.01, 10.16, 31.8], [0.32, 6.27, 31.18], [5.21, 7.88, 31.05], [5.09, 11.33, 29.95], [0.03, 9.22, 29.62], [0.3, 7.01, 28.92], [5.24, 5.64, 44.72], [0.14, 1.63, 45.07], [5.24, 3.24, 44.99], [0.14, 3.92, 43.41], [0.14, 0.07, 43.09], [5.24, 1.83, 42.72], [5.24, 4.88, 41.42], [0.14, 3.1, 41.11], [0.14, 0.79, 40.75], [5.24, 2.41, 39.17], [0.14, 4.54, 39.17], [5.24, 0.0, 39.17], [0.14, 0.79, 37.59], [0.14, 3.1, 37.21], [5.24, 4.88, 36.88], [5.24, 1.79, 35.6], [0.14, 6.2, 35.26], [0.14, 3.88, 34.88], [5.23, 5.57, 33.47], [0.16, 1.49, 33.27], [5.24, 3.11, 33.37], [6.78, 3.99, 31.74], [0.24, 0.07, 31.33], [5.25, 1.79, 30.97], [5.15, 5.13, 29.69], [6.65, 3.18, 29.39], [0.44, 0.76, 29.15], [1.84, 11.83, 44.72], [3.54, 7.82, 45.07], [1.84, 9.43, 44.99], [3.54, 10.11, 43.41], [3.54, 6.26, 43.09], [1.84, 8.02, 42.72], [1.84, 11.07, 41.42], [3.54, 9.29, 41.11], [3.54, 6.98, 40.75], [1.84, 8.6, 39.17], [3.54, 10.73, 39.17], [1.84, 6.19, 39.17], [3.54, 6.98, 37.59], [3.54, 9.29, 37.21], [1.84, 11.07, 36.88], [1.84, 7.98, 35.6], [3.54, 0.01, 35.26], [3.54, 10.07, 34.88], [1.82, 11.72, 33.34], [3.48, 7.63, 33.28], [1.82, 9.33, 33.32], [3.67, 10.13, 31.93], [3.36, 6.25, 31.28], [1.82, 8.26, 31.03], [2.06, 11.07, 29.96], [3.71, 9.24, 29.65], [3.17, 7.0, 29.01], [1.84, 5.64, 44.72], [3.54, 1.63, 45.07], [1.84, 3.24, 44.99], [3.54, 3.92, 43.41], [3.54, 0.07, 43.09], [1.84, 1.83, 42.72], [1.84, 4.88, 41.42], [3.54, 3.1, 41.11], [3.54, 0.79, 40.75], [1.84, 2.41, 39.17], [3.54, 4.54, 39.17], [1.84, 0.0, 39.17], [3.54, 0.79, 37.59], [3.54, 3.1, 37.21], [1.84, 4.88, 36.88], [1.84, 1.79, 35.6], [3.54, 6.2, 35.26], [3.54, 3.88, 34.88], [1.82, 5.48, 33.27], [3.52, 1.48, 33.28], [1.83, 3.14, 33.25], [3.66, 3.97, 31.78], [3.42, 0.12, 31.29], [1.87, 2.06, 31.01], [1.79, 4.68, 29.73], [3.66, 3.17, 29.45], [3.33, 0.92, 28.93]], "relaxed_positions_A": [[4.09, 4.24, 6.77], [2.82, 0.35, 6.95], [1.65, 2.84, 8.01], [2.63, 4.26, 7.72], [5.72, 5.0, 7.99], [1.22, 5.36, 7.46], [1.79, 6.93, 8.92], [2.46, 1.24, 8.3], [3.62, 7.75, 8.41], [6.21, 6.94, 8.84], [2.72, 10.57, 8.92], [3.44, 5.03, 9.17], [1.2, 0.71, 9.56], [3.7, 1.74, 9.5], [4.83, 7.75, 9.62], [5.86, 1.57, 9.96], [5.51, 11.83, 9.71], [0.82, 10.84, 9.96], [4.06, 10.84, 9.94], [6.21, 4.0, 9.97], [1.14, 8.63, 10.26], [5.12, 9.38, 10.24], [1.32, 6.15, 11.08], [4.41, 6.82, 11.1], [3.15, 11.5, 11.36], [0.57, 4.5, 11.3], [4.11, 4.57, 11.31], [2.06, 3.62, 11.42], [2.44, 1.35, 11.5], [1.04, 7.81, 11.77], [0.23, 1.57, 11.89], [4.52, 2.22, 11.95], [0.52, 10.81, 12.16], [6.2, 4.62, 12.54], [2.3, 8.4, 12.83], [6.59, 7.75, 12.93], [5.76, 1.62, 13.08], [4.4, 7.61, 13.24], [4.65, 9.84, 13.37], [2.55, 10.7, 13.4], [6.12, 10.76, 13.44], [3.83, 5.31, 13.5], [2.43, 0.55, 13.65], [5.46, 0.0, 13.74], [2.06, 3.09, 14.46], [5.83, 2.54, 14.55], [0.43, 10.16, 14.7], [2.72, 4.71, 14.76], [5.95, 4.77, 14.8], [1.25, 5.64, 14.83], [1.0, 7.87, 14.95], [2.36, 1.48, 15.12], [3.19, 7.72, 15.27], [5.7, 7.07, 15.37], [2.87, 10.85, 15.58], [3.93, 4.66, 16.01], [1.1, 0.88, 16.23], [3.61, 1.53, 16.33], [4.44, 7.67, 16.48], [5.8, 1.68, 16.64], [5.55, 11.83, 16.77], [0.85, 10.96, 16.8], [4.08, 10.9, 16.84], [6.37, 3.98, 16.9], [0.97, 8.73, 17.05], [4.74, 9.28, 17.14], [1.34, 6.19, 17.85], [4.37, 6.74, 17.95], [2.97, 11.5, 18.1], [0.68, 4.57, 18.16], [4.24, 4.51, 18.2], [2.15, 3.65, 18.23], [2.4, 1.42, 18.35], [1.04, 7.81, 18.52], [0.21, 1.56, 18.67], [4.5, 2.21, 18.77], [0.53, 10.82, 18.98], [6.27, 4.63, 19.41], [2.3, 8.4, 19.63], [6.59, 7.75, 19.72], [5.76, 1.62, 19.88], [4.4, 7.61, 20.04], [4.65, 9.84, 20.17], [2.55, 10.7, 20.2], [6.12, 10.76, 20.24], [3.83, 5.31, 20.3], [2.43, 0.55, 20.45], [5.46, 0.0, 20.54], [2.06, 3.09, 21.25], [5.83, 2.54, 21.35], [0.43, 10.16, 21.5], [2.72, 4.71, 21.56], [5.95, 4.77, 21.6], [1.25, 5.64, 21.63], [1.0, 7.87, 21.75], [2.36, 1.48, 21.92], [3.19, 7.75, 22.08], [5.69, 7.09, 22.12], [2.84, 10.8, 22.42], [3.9, 4.63, 22.85], [1.1, 0.86, 23.01], [3.59, 1.54, 23.15], [4.47, 7.73, 23.23], [5.81, 1.72, 23.4], [5.49, 11.86, 23.56], [0.76, 10.93, 23.7], [4.03, 10.93, 23.68], [6.59, 3.94, 23.57], [0.9, 8.64, 23.9], [4.78, 9.32, 23.97], [1.66, 6.03, 24.76], [4.51, 6.8, 24.69], [2.86, 11.51, 24.91], [0.58, 4.57, 25.04], [3.99, 4.69, 25.04], [2.02, 3.59, 25.36], [2.41, 1.44, 25.11], [1.3, 7.68, 25.32], [0.19, 1.51, 25.35], [4.5, 2.52, 25.39], [0.44, 11.05, 25.96], [6.01, 4.77, 26.07], [2.67, 8.48, 26.06], [0.1, 7.53, 26.55], [5.73, 1.88, 26.48], [4.84, 8.03, 26.53], [4.73, 10.15, 26.84], [2.43, 10.49, 26.92], [6.02, 11.32, 27.3], [4.82, 0.41, 26.85], [6.66, 2.66, 27.76], [0.8, 9.67, 28.26], [5.36, 11.46, 44.62], [0.26, 7.45, 44.97], [5.37, 9.07, 44.89], [0.27, 9.74, 43.32], [0.27, 5.9, 42.99], [5.36, 7.65, 42.63], [5.36, 10.7, 41.32], [0.27, 8.93, 41.01], [0.26, 6.61, 40.65], [5.36, 8.23, 39.07], [0.26, 10.37, 39.07], [5.37, 5.83, 39.07], [0.27, 6.61, 37.5], [0.27, 8.92, 37.11], [5.37, 10.71, 36.78], [5.36, 7.62, 35.5], [0.26, -0.36, 35.17], [0.26, 9.71, 34.78], [5.39, 11.44, 33.43], [0.23, 7.28, 33.12], [5.39, 8.97, 33.27], [0.22, 9.81, 31.68], [0.29, 5.95, 31.01], [5.36, 7.74, 30.8], [5.21, 11.04, 29.82], [0.39, 8.76, 29.52], [0.4, 6.61, 28.73], [5.36, 5.27, 44.62], [0.26, 1.26, 44.97], [5.37, 2.88, 44.89], [0.27, 3.55, 43.32], [0.27, -0.29, 42.99], [5.36, 1.47, 42.63], [5.36, 4.51, 41.32], [0.27, 2.74, 41.01], [0.26, 0.42, 40.65], [5.36, 2.04, 39.07], [0.26, 4.18, 39.07], [5.37, -0.36, 39.07], [0.27, 0.42, 37.5], [0.27, 2.73, 37.11], [5.37, 4.52, 36.78], [5.36, 1.43, 35.5], [0.26, 5.83, 35.17], [0.26, 3.52, 34.78], [5.35, 5.19, 33.44], [0.31, 1.14, 33.12], [5.37, 2.73, 33.26], [6.96, 3.71, 31.68], [0.32, -0.27, 31.15], [5.39, 1.52, 30.87], [5.24, 4.8, 29.64], [6.89, 2.88, 29.39], [0.49, 0.44, 28.9], [1.96, 11.46, 44.62], [3.66, 7.45, 44.97], [1.97, 9.07, 44.89], [3.66, 9.74, 43.32], [3.67, 5.9, 42.99], [1.96, 7.65, 42.63], [1.96, 10.7, 41.32], [3.67, 8.93, 41.01], [3.66, 6.61, 40.65], [1.96, 8.23, 39.07], [3.66, 10.37, 39.07], [1.97, 5.83, 39.07], [3.67, 6.61, 37.5], [3.66, 8.92, 37.11], [1.97, 10.71, 36.78], [1.97, 7.62, 35.5], [3.66, -0.36, 35.17], [3.66, 9.71, 34.78], [1.93, 11.37, 33.3], [3.7, 7.31, 33.16], [1.95, 8.94, 33.23], [3.75, 9.85, 31.82], [3.64, 5.93, 31.18], [1.98, 7.77, 31.0], [2.16, 10.85, 29.84], [3.71, 9.0, 29.56], [3.41, 6.79, 28.87], [1.96, 5.27, 44.62], [3.66, 1.26, 44.97], [1.97, 2.88, 44.89], [3.66, 3.55, 43.32], [3.67, -0.29, 42.99], [1.96, 1.47, 42.63], [1.96, 4.51, 41.32], [3.67, 2.74, 41.01], [3.66, 0.42, 40.65], [1.96, 2.04, 39.07], [3.66, 4.18, 39.07], [1.97, -0.36, 39.07], [3.67, 0.42, 37.5], [3.66, 2.73, 37.11], [1.97, 4.52, 36.78], [1.97, 1.43, 35.5], [3.66, 5.83, 35.17], [3.66, 3.52, 34.78], [1.97, 5.2, 33.31], [3.61, 1.12, 33.14], [1.95, 2.83, 33.17], [3.74, 3.64, 31.74], [3.54, -0.15, 31.14], [1.92, 1.74, 30.79], [2.0, 4.52, 29.67], [3.72, 2.9, 29.39], [3.51, 0.68, 28.79]], "largest_force_eV_per_A": 0.159}, "notes_on_the_results": {"warnings": ["Alone, the slab of Y₂Ge₂O₇ has states deep in its gap, as a face that isn't fully reconstructed does. Its bare levels, the dipole and the work may therefore be far from a real surface's, and so may the line-up where the crystals hardly bond.", "The crystals have begun to react or mix, and the values include that. These atoms have lost at least half of their shortest bonds to their own crystal, and are bonded to the other: 1 O of Y₂Ge₂O₇ (from Ge to Si).", "Alone, the slab of Y₂Ge₂O₇ has rearranged, moving an atom of Y by 1.5 Å. Its bare levels are that slab's, and the work is measured against it.", "Relaxation hadn't settled in the joined cell (0.16 eV/Å)."]}, "run_times": ["structure search with the learned potential PET-MAD and D3 (240 atoms): 1,049 s on 16 vCPUs (AMD EPYC).", "r²SCAN+rVV10 potentials and edges of a bulk crystal in our DFT code (44 atoms): 14 s on 16 vCPUs (AMD EPYC).", "HSE06 band edges of a bulk crystal in our DFT code (44 atoms): 17 s on 60 vCPUs (AMD EPYC).", "r²SCAN+rVV10 relaxation of a slab in our DFT code, 11 runs (108 to 240 atoms): 626 to 4,616 s each on 16 vCPUs (AMD EPYC, Intel Xeon).", "r²SCAN+rVV10 single point of a slab in our DFT code, 3 runs (240 atoms): 778 to 1,536 s each on 60 vCPUs (AMD EPYC, Intel Xeon).", "r²SCAN+rVV10 single point of a slab in our DFT code, 4 runs (108 to 132 atoms): 229 to 526 s each on 16 vCPUs (Intel Xeon)."]}